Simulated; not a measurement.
{"series": "Wet etching by F⁻, with 3 further water molecules: MF₃–NHM(OH)₃", "what_changes": "the element M", "about": "These values are gathered from the members' own records, and the series may have further members that aren't given here. A pair of members is compared in the methods that have both. The methods disagree on it if two put it in opposite orders, each by more than any stated margin, and it's otherwise too close to tell if one is within that margin. Signs are counted likewise. A percentage is null where the mean size is within the margin. Agreement between methods doesn't show that they're right.", "quantities": [{"quantity": "the free-energy barrier at 25 °C, in kJ/mol, as the largest rise from the separate reactants, their complex or an intermediate", "methods_and_checks": ["Each cluster is a free molecule, whose name gives the bond that breaks after a dash, or as atoms 1 and 2 of its SMILES, and one step's rate isn't a film's etch rate. The functionals' values are def2-TZVPD single points by PySCF 2.15.1, in SMD water unless another continuum is named, on B3LYP-D4's structures, which a learned potential proposed, and with B3LYP-D4's vibrations. Any CCSD(T) is Psi4 1.11's DLPNO, with MP2's correction to the basis limit and ωB97M-V's solvation. The separate reactants are the cluster alone, and the etchant with its waters, each at 1 mol/L but for water, which is pure. Every method's barrier is along the path whose top is the lowest found by ωB97M-V, though it may start from a minimum beside that path, and every method's highest free energy is on that same path, which needn't be the lowest by the other methods. These calculations missed their check against measurements. ωB97M-V's barriers are 13 kJ/mol (17%) off on average for molecules in water, and order 49 of 53 clearly different pairs rightly, but its differences are about as far off as the measured ones are large. Against films' etch rates it's 27 kJ/mol (30%) off for Si, Ge and their compounds, and 44 (54%) too low for metals' oxides. It orders only 24 of 35 clear pairs of films rightly, and wrongly makes nitride faster than silica in dilute HF, and Ge slower than Si in H₂O₂.", {"for": ["SnF₃–NHSn(OH)₃", "TiF₃–NHTi(OH)₃", "ZrF₃–NHZr(OH)₃", "HfF₃–NHHf(OH)₃"], "about": "A metal starts with at most four neighbours here, fewer than it has in many solids, and so may react far more easily than its film. Its levels include its uptake of water, which is taken to be fast, so they aren't like for like with a nonmetal's. It can take up only the case's own few waters, which it shares with any second metal, so it may still have too few."}], "members": [{"member": "SiF₃–NHSi(OH)₃", "note": "Associative.", "ωB97M-V": 51.5, "PBE0-D3(BJ)": 44.2, "r²SCAN-D4": 36.3, "LC-ωPBE-D3(BJ)": 45.8, "ωB97M-V in C-PCM": 49.4}, {"member": "GeF₃–NHGe(OH)₃", "note": "Associative.", "ωB97M-V": 48.9, "PBE0-D3(BJ)": 47.1, "r²SCAN-D4": 49.8, "LC-ωPBE-D3(BJ)": 51.8, "ωB97M-V in C-PCM": 46.8}, {"member": "SnF₃–NHSn(OH)₃", "note": "Binding first. Its record lists a doubt.", "ωB97M-V": 105.5, "PBE0-D3(BJ)": 111.5, "r²SCAN-D4": 111.4, "LC-ωPBE-D3(BJ)": 114.3, "ωB97M-V in C-PCM": 105.6}, {"member": "TiF₃–NHTi(OH)₃", "note": "Binding first.", "ωB97M-V": 34.4, "PBE0-D3(BJ)": 22.6, "r²SCAN-D4": 23.8, "LC-ωPBE-D3(BJ)": 35.7, "ωB97M-V in C-PCM": 37.1}, {"member": "ZrF₃–NHZr(OH)₃", "note": "Binding first.", "ωB97M-V": 76.6, "PBE0-D3(BJ)": 70.6, "r²SCAN-D4": 70.5, "LC-ωPBE-D3(BJ)": 81.7, "ωB97M-V in C-PCM": 89.1}, {"member": "HfF₃–NHHf(OH)₃", "note": "Binding first.", "ωB97M-V": 97.0, "PBE0-D3(BJ)": 91.5, "r²SCAN-D4": 87.6, "LC-ωPBE-D3(BJ)": 102.2, "ωB97M-V in C-PCM": 114.9}], "agreement": {"margin": 4.0, "all methods": {"on_each_member's_sign": {"agree": 6, "disagree": 0}, "on_each_pair's_order": {"agree": 13, "disagree": 1, "too_close_to_tell": 1}}, "PBE0-D3(BJ) against ωB97M-V": {"on_each_member's_sign": {"agree": 6, "disagree": 0}, "on_each_pair's_order": {"agree": 14, "disagree": 0, "too_close_to_tell": 1}, "mean_difference": -4.4, "mean_absolute_difference_as_percent_of_the_mean_size": 9.3, "mean_absolute_difference_in_changes_between_members_as_percent_of_their_mean_size": 20.2}, "r²SCAN-D4 against ωB97M-V": {"on_each_member's_sign": {"agree": 6, "disagree": 0}, "on_each_pair's_order": {"agree": 14, "disagree": 0, "too_close_to_tell": 1}, "mean_difference": -5.75, "mean_absolute_difference_as_percent_of_the_mean_size": 11.6, "mean_absolute_difference_in_changes_between_members_as_percent_of_their_mean_size": 27.3}, "LC-ωPBE-D3(BJ) against ωB97M-V": {"on_each_member's_sign": {"agree": 6, "disagree": 0}, "on_each_pair's_order": {"agree": 14, "disagree": 0, "too_close_to_tell": 1}, "mean_difference": 2.93, "mean_absolute_difference_as_percent_of_the_mean_size": 7.0, "mean_absolute_difference_in_changes_between_members_as_percent_of_their_mean_size": 16.5}, "ωB97M-V in C-PCM against ωB97M-V": {"on_each_member's_sign": {"agree": 6, "disagree": 0}, "on_each_pair's_order": {"agree": 13, "disagree": 1, "too_close_to_tell": 1}, "mean_difference": 4.83, "mean_absolute_difference_as_percent_of_the_mean_size": 9.0, "mean_absolute_difference_in_changes_between_members_as_percent_of_their_mean_size": 27.9}}}, {"quantity": "the path's highest free energy above the separate reactants at 25 °C, in kJ/mol", "methods_and_checks": ["Each cluster is a free molecule, whose name gives the bond that breaks after a dash, or as atoms 1 and 2 of its SMILES, and one step's rate isn't a film's etch rate. The functionals' values are def2-TZVPD single points by PySCF 2.15.1, in SMD water unless another continuum is named, on B3LYP-D4's structures, which a learned potential proposed, and with B3LYP-D4's vibrations. Any CCSD(T) is Psi4 1.11's DLPNO, with MP2's correction to the basis limit and ωB97M-V's solvation. The separate reactants are the cluster alone, and the etchant with its waters, each at 1 mol/L but for water, which is pure. Every method's barrier is along the path whose top is the lowest found by ωB97M-V, though it may start from a minimum beside that path, and every method's highest free energy is on that same path, which needn't be the lowest by the other methods. These calculations missed their check against measurements. ωB97M-V's barriers are 13 kJ/mol (17%) off on average for molecules in water, and order 49 of 53 clearly different pairs rightly, but its differences are about as far off as the measured ones are large. Against films' etch rates it's 27 kJ/mol (30%) off for Si, Ge and their compounds, and 44 (54%) too low for metals' oxides. It orders only 24 of 35 clear pairs of films rightly, and wrongly makes nitride faster than silica in dilute HF, and Ge slower than Si in H₂O₂.", {"for": ["SnF₃–NHSn(OH)₃", "TiF₃–NHTi(OH)₃", "ZrF₃–NHZr(OH)₃", "HfF₃–NHHf(OH)₃"], "about": "A metal starts with at most four neighbours here, fewer than it has in many solids, and so may react far more easily than its film. Its levels include its uptake of water, which is taken to be fast, so they aren't like for like with a nonmetal's. It can take up only the case's own few waters, which it shares with any second metal, so it may still have too few."}], "members": [{"member": "SiF₃–NHSi(OH)₃", "ωB97M-V": 16.3, "PBE0-D3(BJ)": 15.8, "r²SCAN-D4": 7.6, "LC-ωPBE-D3(BJ)": 22.2, "ωB97M-V in C-PCM": 14.2}, {"member": "GeF₃–NHGe(OH)₃", "ωB97M-V": 18.1, "PBE0-D3(BJ)": 15.1, "r²SCAN-D4": 8.4, "LC-ωPBE-D3(BJ)": 22.2, "ωB97M-V in C-PCM": 13.0}, {"member": "SnF₃–NHSn(OH)₃", "ωB97M-V": -102.9, "PBE0-D3(BJ)": -77.4, "r²SCAN-D4": -114.5, "LC-ωPBE-D3(BJ)": -85.3, "ωB97M-V in C-PCM": -131.3}, {"member": "TiF₃–NHTi(OH)₃", "ωB97M-V": -42.0, "PBE0-D3(BJ)": -37.2, "r²SCAN-D4": -54.3, "LC-ωPBE-D3(BJ)": -37.9, "ωB97M-V in C-PCM": -53.1}, {"member": "ZrF₃–NHZr(OH)₃", "ωB97M-V": -129.0, "PBE0-D3(BJ)": -102.8, "r²SCAN-D4": -126.4, "LC-ωPBE-D3(BJ)": -121.0, "ωB97M-V in C-PCM": -177.6}, {"member": "HfF₃–NHHf(OH)₃", "ωB97M-V": -143.2, "PBE0-D3(BJ)": -114.6, "r²SCAN-D4": -142.1, "LC-ωPBE-D3(BJ)": -133.1, "ωB97M-V in C-PCM": -194.5}], "agreement": {"margin": 4.0, "all methods": {"on_each_member's_sign": {"agree": 6, "disagree": 0}, "on_each_pair's_order": {"agree": 14, "disagree": 0, "too_close_to_tell": 1}}, "PBE0-D3(BJ) against ωB97M-V": {"on_each_member's_sign": {"agree": 6, "disagree": 0}, "on_each_pair's_order": {"agree": 14, "disagree": 0, "too_close_to_tell": 1}, "mean_difference": 13.6, "mean_absolute_difference_as_percent_of_the_mean_size": 19.6, "mean_absolute_difference_in_changes_between_members_as_percent_of_their_mean_size": 19.9}, "r²SCAN-D4 against ωB97M-V": {"on_each_member's_sign": {"agree": 6, "disagree": 0}, "on_each_pair's_order": {"agree": 14, "disagree": 0, "too_close_to_tell": 1}, "mean_difference": -6.43, "mean_absolute_difference_as_percent_of_the_mean_size": 10.2, "mean_absolute_difference_in_changes_between_members_as_percent_of_their_mean_size": 8.7}, "LC-ωPBE-D3(BJ) against ωB97M-V": {"on_each_member's_sign": {"agree": 6, "disagree": 0}, "on_each_pair's_order": {"agree": 14, "disagree": 0, "too_close_to_tell": 1}, "mean_difference": 8.3, "mean_absolute_difference_as_percent_of_the_mean_size": 11.0, "mean_absolute_difference_in_changes_between_members_as_percent_of_their_mean_size": 6.7}, "ωB97M-V in C-PCM against ωB97M-V": {"on_each_member's_sign": {"agree": 6, "disagree": 0}, "on_each_pair's_order": {"agree": 14, "disagree": 0, "too_close_to_tell": 1}, "mean_difference": -24.4, "mean_absolute_difference_as_percent_of_the_mean_size": 32.5, "mean_absolute_difference_in_changes_between_members_as_percent_of_their_mean_size": 30.2}}}]}